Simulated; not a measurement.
{"property": "nucleation of a metal on a surface: a small cluster, flat against heaped", "metal": "Rh", "atoms": 5, "substrate": "α-cristobalite SiO₂(101) with 2.4 OSiMe₃ and 2.4 OH per nm²", "series": ["Rh clusters on α-cristobalite SiO₂(101) with 2.4 OSiMe₃ and 2.4 OH per nm², by the number of atoms", "Clusters of 5 atoms on α-cristobalite SiO₂(101) with 2.4 OSiMe₃ and 2.4 OH per nm², by the metal", "Clusters of 5 Rh atoms, by the substrate"], "slab": "The slab was cut from the bulk crystal, with two sheets of tetrahedra. Its lowest layers are held at the bulk's places, and their cut bonds are capped with H. Its top was annealed with the learned potential PET-MAD-S 1.6, and r²SCAN+rVV10 then chose among several forms. SiMe₃ took the place of H in half of the silanols. Its cell has 160 atoms. The groups are crowded, and this is one of several ways to place them.", "method": "Plane-wave PAW DFT, with a dipole correction, a 2×2 k-mesh and 0.03 eV of Gaussian smearing, from which the energies are extrapolated to none. r²SCAN+rVV10 (cutoff 570 eV) chose the structures. PBEsol (510 eV) and rev-vdW-DF2 (510 eV) relaxed those again wherever they give a value, with no wider search. All are on r²SCAN+rVV10's lattice. In the DFT code each final energy had a search for lower electronic states with collinear spins, which doesn't try every magnetic order. There is no spin–orbit, zero-point or thermal term, and no vibrations were calculated. The free atom is in each method's lowest state, which needn't be the real atom's.", "search": "The learned potentials PET-MAD-S v1.6.0 and PET-OMat-S v1.0.0 (with D3) and a third one relaxed 622 random, grown and altered starts, some of them as deep as the lone adatom, and any that split or came within 4.3 Å of its periodic image was dropped. r²SCAN+rVV10 at 450 eV on a 1×1 k-mesh shifted off Γ began to relax 37 of their low structures, and went on with 11, of which 7 had the full settings. A potential also chose some of the relaxations' steps, but every structure here ends on DFT's own forces (at most 0.06 eV/Å, or 0.08 in the other relaxed methods).", "definitions": "A cluster is heaped if an atom sits on top of others, or stands over 1.2 Å above one and clearly further from the slab, so an upright one counts. Any other is called flat, and can be tilted, puckered or even three-dimensional. Either may be a saddle. One under which a bond of the slab has parted counts apart, as reacted. Reactions, alloying and defects weren't searched for. But for their difference, the energies are of the lower of flat and heaped, and a positive binding is a gain.", "known_errors": "This method missed our own marks against measurements. In r²SCAN+rVV10, dimers' binding on metals had a median error of 47% (0.09 eV; always guessing the measured median gives 34%), too strong in 6 of 14, with the right sign in 10 of 11 changes over 0.1 eV. Lone atoms' binding, nearly all on metals, had a median error of 26% (0.53 eV; always guessing the measured median gives 15%), too strong in 21 of 26, with the right sign in 48 of 62 changes over 0.1 eV. Whether the flat cluster of six is the lower gave the observed wetting in 50 of 59 pairs, and wrongly said 'wets' in 9 and 'does not wet' in 0, while guessing that metals alone are wetted gets 50. No nitride, silica or passivated face was among these. A search of twice the effort from another seed, on 25 random pairs of this sort, ended over 0.1 eV lower for 8 of 129 structures and as much higher for 1 (by at most 1.2 eV, or 11% of that one's binding against free atoms). It found 6 forms that the first hadn't, and missed 3. With a denser mesh (and a metal one layer thicker) or a wider sheet, the binding per atom of 12 clusters of four against free atoms moved by at most 0.09 eV (2%). Heaped less flat moved by at most 0.11 eV (10% of its mean size), but for one case whose new search missed the lowest heap, by 2.0 eV.", "doubts": ["Some of these results are doubtful; see the notes after them."], "note": "Its flat form's atoms differ in height by 1.6 Å, so that form isn't a level layer.", "energies_eV": {"heaped less flat, for the whole cluster (positive if flat is lower)": {"r²SCAN+rVV10": -1.42, "PBEsol": -0.92, "rev-vdW-DF2": -1.32}, "binding per atom, against lone adatoms": {"r²SCAN+rVV10": 1.33, "PBEsol": 1.35, "rev-vdW-DF2": 1.53}, "binding of the last atom, against a lone adatom": {"r²SCAN+rVV10": 1.95, "PBEsol": 1.87, "rev-vdW-DF2": 2.13}, "energy per atom over the bulk metal": {"r²SCAN+rVV10": 2.69, "PBEsol": 2.77, "rev-vdW-DF2": 2.69}, "binding per atom, against free atoms": {"r²SCAN+rVV10": 3.09, "PBEsol": 3.9, "rev-vdW-DF2": 3.43}, "binding against two clusters, of 3 and 2 atoms": {"r²SCAN+rVV10": 2.93, "rev-vdW-DF2": 3.23}}, "agreement_on_the_sign": {"heaped less flat, for the whole cluster (positive if flat is lower)": "all 3 methods agree", "binding per atom, against lone adatoms": "all 3 methods agree"}, "reacted_over_the_lowest_intact_in_r²SCAN+rVV10_eV": -0.83, "structures_in_r²SCAN+rVV10": {"surface_cell_ang": [[12.86, 0.0], [-2.05, 12.69]], "flat": {"shape": "three-dimensional", "raised_atoms": 0, "distances_between_neighbours_ang": [2.29, 2.36, 2.39, 2.43, 2.51, 2.54], "each_atom's_nearest_in_the_slab_ang": ["H 1.87, H 1.89, C 2.37, C 2.39, Si 2.55", "H 2.72, H 2.91, H 2.96, H 3.02", "H 1.87, H 1.91, O 2.17, C 2.25", "H 1.96, C 2.53, O 2.55", "H 1.96, H 2.01, C 2.37, Si 2.40, C 2.48"], "heights_over_the_clean_slab's_highest_atom_but_H_ang": [-0.89, -1.24, -2.28, -1.99, -0.64], "largest_move_of_a_slab_atom_but_H_ang": 3.01, "bader_charge_e": 0.07, "atoms'_Hirshfeld_moments_muB": [0.0, 0.3, 0.2, 0.5, 0.0], "moment_of_the_cell_muB": 1.0, "highest_filled_and_lowest_empty_level_on_the_mesh_from_the_vacuum_eV": [-3.74, -3.28], "binding_within_the_cluster_lifted_off_and_frozen_eV": 10.68, "binding_of_that_frozen_cluster_to_the_slab_eV": 3.36, "distance_to_its_periodic_image_ang": 9.2, "atoms_from_its_middle_ang": ["Rh 0.85 1.87 0.52", "Rh 0.39 -0.41 0.17", "Rh 1.96 -1.71 -0.87", "Rh -1.32 1.14 -0.58", "Rh -1.88 -0.90 0.77"], "nearest_slab_atoms_ang": ["H 2.34 1.30 1.48", "H 0.91 -3.20 -1.24", "H 0.03 3.57 0.74", "H 1.47 -2.88 0.55", "H -1.44 -2.15 2.20", "H -3.04 1.24 0.36", "H -3.86 -0.65 1.01", "O 3.00 -0.07 -1.86", "C 0.86 -3.53 -0.15", "H -3.19 2.55 -0.96", "C -1.99 -3.04 1.77", "C 0.92 4.24 0.56", "C 3.14 2.05 1.18", "Si -2.99 -2.92 0.13", "C -4.25 -1.55 0.46", "C -3.55 2.19 0.01", "O -0.76 3.15 -2.05", "Si 2.68 3.62 0.25", "H 2.46 0.71 -1.62", "H -0.19 -3.37 0.11", "Si 3.05 -0.67 -3.41", "H -3.35 2.96 0.76", "H 3.87 1.47 0.61", "H 0.61 4.84 -0.30", "H -2.75 -3.28 2.52", "O -2.36 -3.01 -1.43", "O 3.85 -2.07 -3.29", "H -4.73 -1.18 -0.44", "O 0.13 1.07 -3.37", "H 0.97 4.88 1.45", "H 3.70 -4.19 0.03", "H -1.26 -3.85 1.75", "H -1.14 4.03 -1.95", "H 3.58 2.34 2.14", "O 1.59 -0.96 -4.04", "Si -0.63 2.48 -3.53", "H -5.01 -1.95 1.14", "O 3.05 3.55 -1.36"]}, "heaped": {"shape": "three-dimensional", "raised_atoms": 1, "distances_between_neighbours_ang": [2.43, 2.45, 2.46, 2.47, 2.47, 2.51, 2.52, 2.55, 2.6], "each_atom's_nearest_in_the_slab_ang": ["H 2.16, O 2.52, C 2.63", "H 1.99, H 2.15, H 2.17, C 2.44", "H 2.23, O 2.26", "H 2.00, H 2.02, H 2.03, C 2.42, C 2.71", "H 2.72"], "heights_over_the_clean_slab's_highest_atom_but_H_ang": [-1.9, -0.79, -1.58, -1.21, 0.34], "largest_move_of_a_slab_atom_but_H_ang": 0.78, "bader_charge_e": 0.15, "atoms'_Hirshfeld_moments_muB": [0.0, 0.8, 0.2, -0.2, 0.0], "moment_of_the_cell_muB": 1.0, "highest_filled_and_lowest_empty_level_on_the_mesh_from_the_vacuum_eV": [-3.34, -2.79], "binding_within_the_cluster_lifted_off_and_frozen_eV": 12.64, "binding_of_that_frozen_cluster_to_the_slab_eV": 2.82, "distance_to_its_periodic_image_ang": 8.8, "atoms_from_its_middle_ang": ["Rh 0.21 -1.15 -0.87", "Rh 2.05 0.32 0.24", "Rh -0.13 1.27 -0.55", "Rh -2.06 -0.22 -0.18", "Rh -0.07 -0.22 1.37"], "nearest_slab_atoms_ang": ["H 2.71 1.77 1.42", "H -3.50 0.58 0.95", "H -3.46 -1.47 0.57", "H -3.27 1.32 -0.73", "H 3.93 1.35 0.11", "H 1.08 -2.92 -0.01", "H 2.77 -0.50 -1.65", "H 0.72 3.14 0.32", "O -0.26 2.63 -2.35", "C -3.91 1.29 0.18", "C 3.57 2.14 0.80", "O -0.46 -1.75 -3.23", "C 1.11 -3.62 -0.87", "H 0.12 -3.74 -1.30", "H 1.79 -3.21 -1.64", "C -3.93 -2.18 -0.15", "H -1.11 -2.73 1.16", "H -4.20 -1.67 -1.07", "H -0.67 3.49 -2.20", "O 3.56 -0.55 -2.25", "H -3.80 2.28 0.62", "C 1.32 4.06 0.18", "H 4.39 2.28 1.51", "H 5.30 -0.40 0.51", "O -2.02 -3.43 -1.84", "Si -0.27 2.00 -3.87"]}, "reacted": {"shape": "three-dimensional", "distances_between_neighbours_ang": [2.4, 2.44, 2.45, 2.61, 2.79, 2.8, 3.09], "each_atom's_nearest_in_the_slab_ang": ["H 1.86, H 1.88, C 1.99, C 2.28", "H 1.60, H 1.64, O 2.14", "H 1.66, O 2.07, C 2.25", "H 1.78, C 2.03, Si 2.29", "H 1.95, C 2.53, O 2.89"], "heights_over_the_clean_slab's_highest_atom_but_H_ang": [-1.28, -2.6, -1.79, -0.31, -0.73], "slab_bonds_parted": {"C–H": 1, "C–Si": 1, "H–O": 1}, "largest_move_of_a_slab_atom_but_H_ang": 1.78, "bader_charge_e": 0.64, "atoms'_Hirshfeld_moments_muB": [0.3, 0.1, 0.0, 0.3, 0.2], "moment_of_the_cell_muB": 1.0, "highest_filled_and_lowest_empty_level_on_the_mesh_from_the_vacuum_eV": [-3.61, -3.12], "distance_to_its_periodic_image_ang": 9.1, "atoms_from_its_middle_ang": ["Rh -1.91 1.68 0.06", "Rh -0.99 -0.39 -1.26", "Rh 2.21 -0.81 -0.45", "Rh 0.60 0.94 1.03", "Rh 0.09 -1.42 0.62"], "nearest_slab_atoms_ang": ["H -0.03 0.73 -0.62", "H -2.34 -0.10 -0.39", "H 2.81 -1.32 1.02", "H -2.54 3.30 0.69", "H -0.54 -3.26 0.80", "C -1.24 1.17 1.86", "O 0.94 -0.82 -2.09", "H 1.77 2.58 1.96", "C 3.66 -0.46 1.24", "C -1.58 3.90 0.44", "Si 0.03 2.94 0.08", "O -2.96 2.35 -1.95", "H 0.08 -3.22 -0.92", "O -2.05 0.37 -3.39", "C -0.64 -3.69 -0.24", "O 4.45 -0.17 -1.44", "C 1.23 3.41 1.48", "H -1.66 0.23 2.23", "H -1.32 1.97 2.61", "Si 4.62 0.61 0.04", "H -3.43 3.19 -1.85", "H 3.26 0.13 2.07", "H -1.88 4.55 -0.38", "H -1.65 -3.50 -0.60", "H 4.35 -1.19 1.68", "Si -2.09 -1.16 -4.00", "H -1.47 4.46 1.37", "O -2.96 -2.08 -3.01", "Si 0.94 -1.40 -3.56", "O -0.58 -1.71 -4.11", "H -2.83 -2.67 1.18", "H 0.69 3.93 2.27", "H 3.90 -3.16 -1.91", "H 3.05 2.45 -0.54", "O 0.71 3.31 -1.37"]}}, "lone_adatom": {"binding_against_the_free_atom_eV": {"r²SCAN+rVV10": 1.76, "PBEsol": 2.56, "rev-vdW-DF2": 1.9}, "in_r²SCAN+rVV10": {"each_atom's_nearest_in_the_slab_ang": ["H 1.83, H 2.07, O 2.20, C 2.26, Si 2.35, C 2.44"], "heights_over_the_clean_slab's_highest_atom_but_H_ang": [-1.98], "largest_move_of_a_slab_atom_but_H_ang": 0.59, "bader_charge_e": 0.02, "atoms'_Hirshfeld_moments_muB": [0.8], "moment_of_the_cell_muB": 1.0, "highest_filled_and_lowest_empty_level_on_the_mesh_from_the_vacuum_eV": [-3.97, -2.27]}}, "free_atom's_unpaired_electrons": {"r²SCAN+rVV10": 3.0, "PBEsol": 3.0, "rev-vdW-DF2": 3.0, "HSE06+D3(BJ)": 3.0}, "bulk_metal_cohesive_energy_eV": {"r²SCAN+rVV10": 5.79, "PBEsol": 6.67, "rev-vdW-DF2": 6.11}, "clean_slab_in_r²SCAN+rVV10": {"band_edges_from_the_vacuum_on_a_2x2_mesh_through_Gamma_eV": [-6.86, -0.93]}, "other_runs": "Those of the lone adatom, the clean slab and the other references are in this pair's record of two atoms, and each smaller cluster's in its own.", "notes_on_the_results": {"doubts": ["The lone adatom lies 2.0 Å below the slab's highest atom but H, and so in the surface or a hollow of it.", "Under the flat cluster of 4, a slab atom over 4.5 Å away moved by 0.7 Å, so its energy may include a change of the surface itself.", "An atom of the flat cluster of 4 lies 1.6 Å below the slab's highest atom but H, and so in the surface or a hollow of it.", "Under the heaped cluster of 4, a slab atom over 4.5 Å away moved by 1.0 Å, so its energy may include a change of the surface itself.", "An atom of the heaped cluster of 4 lies 2.5 Å below the slab's highest atom but H, and so in the surface or a hollow of it.", "Under the flat cluster, a slab atom over 4.5 Å away moved by 1.0 Å, so its energy may include a change of the surface itself.", "An atom of the flat cluster lies 2.3 Å below the slab's highest atom but H, and so in the surface or a hollow of it.", "Under the heaped cluster, a slab atom over 4.5 Å away moved by 0.8 Å, so its energy may include a change of the surface itself.", "An atom of the heaped cluster lies 1.9 Å below the slab's highest atom but H, and so in the surface or a hollow of it.", "With 1, 2, 3, 4 and 5 Rh a reacted structure lies lower in r²SCAN+rVV10, so the intact ones that the energies use are only metastable."]}, "run_times": ["relaxations with a learned potential, and not DFT, 4 runs (165 atoms): 2 to 44 s each on one shared H100.", "search for a cluster's structures on the learned potential PET-MAD-S v1.6.0 (165 atoms): 2,409 s on 8 vCPUs (Intel Xeon).", "search for a cluster's structures on the learned potential PET-OMat-S v1.0.0 (165 atoms): 1,659 s on 8 vCPUs (Intel Xeon).", "r²SCAN+rVV10 points of a first look at a cluster (first steps chosen on PET-MAD-S v1.6.0, corrected to them), in the DFT code, 10 runs (165 atoms): 265 to 753 s each on 8 vCPUs (AMD EPYC, Intel Xeon).", "r²SCAN+rVV10 points of a first look at a cluster (first steps chosen on PET-OMat-S v1.0.0, corrected to them), in the DFT code, 10 runs (165 atoms): 243 to 1,409 s each on 8 vCPUs (AMD EPYC, AMD EPYC 9755, Intel Xeon).", "r²SCAN+rVV10 points of a first look at a cluster, in the DFT code, 4 runs (165 atoms): 256 to 904 s each on 8 vCPUs (AMD EPYC, AMD EPYC 9755, Intel Xeon).", "r²SCAN+rVV10 points that relax a cluster, in the DFT code, 3 runs (165 atoms): 210 to 503 s each on 8 vCPUs (AMD EPYC, Intel Xeon).", "r²SCAN+rVV10 points that relax a cluster (first steps chosen on PET-MAD-S v1.6.0, corrected to them), in the DFT code, 3 runs (165 atoms): 237 to 1,558 s each on 8 vCPUs (AMD EPYC, Intel Xeon).", "r²SCAN+rVV10 points that relax a cluster, with the search for lower states, in the DFT code, 2 runs (165 atoms): 1,963 to 3,167 s each on 16 vCPUs (AMD EPYC 9755, Intel Xeon).", "r²SCAN+rVV10 points that relax a cluster, with the search for lower states (first steps chosen on PET-MAD-S v1.6.0, corrected to them), in the DFT code, 2 runs (165 atoms): 476 to 822 s each on 16 vCPUs (AMD EPYC).", "search for a cluster's structures at the lone adatom's depth, on the learned potential PET-MAD-S v1.6.0, 3 runs (165 atoms): 572 to 773 s each on 16 vCPUs (AMD EPYC).", "search for a cluster's structures at the lone adatom's depth, on the learned potential PET-OMat-S v1.0.0, 3 runs (165 atoms): 310 to 713 s each on 16 vCPUs (AMD EPYC, Intel Xeon).", "r²SCAN+rVV10 points that relax a cluster (first steps chosen on PET-OMat-S v1.0.0, corrected to them), in the DFT code, 2 runs (165 atoms): 1,106 to 1,227 s each on 8 vCPUs (Intel Xeon).", "r²SCAN+rVV10 points that relax a cluster, with the search for lower states (first steps chosen on PET-OMat-S v1.0.0, corrected to them), in the DFT code (165 atoms): 5,632 s on 16 vCPUs (Intel Xeon).", "r²SCAN+rVV10 points of a first look at a cluster (first steps chosen on PET-MAD-S v1.6.0, corrected to them), in the DFT code, 5 runs (165 atoms): 29 to 47 s each on one H100.", "r²SCAN+rVV10 points of a first look at a cluster (first steps chosen on PET-OMat-S v1.0.0, corrected to them), in the DFT code, 8 runs (165 atoms): 23 to 43 s each on one H100.", "r²SCAN+rVV10 points that relax a cluster (first steps chosen on PET-OMat-S v1.0.0, corrected to them), in the DFT code (165 atoms): 69 s on one H100.", "r²SCAN+rVV10 points that relax a cluster (first steps chosen on PET-MAD-S v1.6.0, corrected to them), in the DFT code, 2 runs (165 atoms): 17 to 48 s each on one H100.", "r²SCAN+rVV10 points that relax a cluster, with the search for lower states (first steps chosen on PET-MAD-S v1.6.0, corrected to them), in the DFT code, 2 runs (165 atoms): 46 to 54 s each on one H100.", "PBEsol points that relax a cluster, with the search for lower states (first steps chosen on PET-MAD-S v1.6.0, corrected to them), in the DFT code (165 atoms): 106 s on one H100.", "rev-vdW-DF2 points that relax a cluster, with the search for lower states (first steps chosen on PET-MAD-S v1.6.0, corrected to them), in the DFT code (165 atoms): 50 s on one H100.", "r²SCAN+rVV10 single points of a cluster lifted off its slab, with the search for lower states, in the DFT code (5 atoms): 33 s on one H100.", "PBEsol points that relax a cluster, with the search for lower states, in the DFT code (165 atoms): 1,727 s on 16 vCPUs (Intel Xeon).", "rev-vdW-DF2 points that relax a cluster, with the search for lower states, in the DFT code (165 atoms): 1,423 s on 16 vCPUs (AMD EPYC).", "r²SCAN+rVV10 single points of a cluster lifted off its slab, with the search for lower states, in the DFT code (5 atoms): 684 s on 8 vCPUs (AMD EPYC 9755)."]}